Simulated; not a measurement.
{"series": "Adsorption of AlCl3 on bixbyite Y₂O₃(111), beyond DFT", "what_changes": "how the surface is ended", "about": "These values are gathered from the members' own records, and the series may have further members that aren't given here. A pair of members is compared in the methods that have both. The methods disagree on it if two put it in opposite orders, each by more than any stated margin, and it's otherwise too close to tell if one is within that margin. Signs are counted likewise. A percentage is null where the mean size is within the margin. Agreement between methods doesn't show that they're right.", "quantities": [{"quantity": "adsorption energy, in eV", "methods_and_checks": ["Plane-wave PAW DFT, with one adsorbate in a periodic slab's cell. A learned potential proposed the poses, r²SCAN+rVV10 relaxed the best, and the other functionals took its lowest structure, which they relaxed again on metals and left as it was elsewhere, so another form may be lower in them. Each value is for the lowest structure found in which the adsorbate stays whole, counted from the clean slab and the free adsorbate, and is negative for binding. A member that reacted in every start, or in effect in its lowest structure, is missing. Reactions weren't searched for and no barrier was calculated, so a member with no remark on a lower product may be only metastable too. Members can also differ in their cell, as each one's coverage shows, and unlike surfaces in their slab's thickness and in how fully they're ended. The methods beyond DFT are single points on r²SCAN+rVV10's structures. The RPA takes the whole slab and PBEsol's orbitals, and rSE adds renormalised single excitations. A CCSD(T)-corrected value is RPA+rSE's on the slab, or failing that r²SCAN+rVV10's, plus CCSD(T)'s difference from it on a capped cluster."], "members": [{"member": "bare bixbyite Y₂O₃(111)", "note": "0.5 per nm²; Al bonded to the surface's O at 1.73 Å; counted from the monomer, though its vapour can be largely dimers; the search also met a lower product of a reaction, at -4.56 eV in r²SCAN+rVV10; in r²SCAN+rVV10 its class is unchecked against measurements; in RPA+rSE its class is unchecked against measurements", "RPA+rSE": -3.91, "RPA": -3.87, "r²SCAN+rVV10": -4.09, "rev-vdW-DF2": -3.7, "RPBE-D3": -3.59, "HSE06-D3": -4.34, "ωB97M-V": -4.16}, {"member": "fluorinated bixbyite Y₂O₃(111), with 3.1 bridging F per nm²", "note": "0.5 per nm²; Al bonded to the surface's O at 1.74 Å; counted from the monomer, though its vapour can be largely dimers; in r²SCAN+rVV10 its class is unchecked against measurements; in RPA+rSE its class is unchecked against measurements", "RPA+rSE": -3.46, "RPA": -3.36, "r²SCAN+rVV10": -3.61, "rev-vdW-DF2": -3.18, "RPBE-D3": -2.97, "HSE06-D3": -3.81, "ωB97M-V": -3.66}, {"member": "hydroxylated bixbyite Y₂O₃(111), with 3.1 bridging OH per nm²", "note": "0.5 per nm²; Al bonded to the surface's O at 1.73 Å, hydrogen-bonded; counted from the monomer, though its vapour can be largely dimers; in r²SCAN+rVV10 its class is unchecked against measurements; in RPA+rSE its class is unchecked against measurements", "RPA+rSE": -3.94, "RPA": -3.84, "r²SCAN+rVV10": -4.12, "rev-vdW-DF2": -3.69, "RPBE-D3": -3.57, "HSE06-D3": -4.35, "ωB97M-V": -4.16}], "agreement": {"margin": 0.05, "all methods": {"on_each_member's_sign": {"agree": 3, "disagree": 0}, "on_each_pair's_order": {"agree": 2, "disagree": 0, "too_close_to_tell": 1}}, "RPA against RPA+rSE": {"on_each_member's_sign": {"agree": 3, "disagree": 0}, "on_each_pair's_order": {"agree": 2, "disagree": 0, "too_close_to_tell": 1}, "mean_difference": 0.08, "mean_absolute_difference_as_percent_of_the_mean_size": 2.1, "mean_absolute_difference_in_changes_between_members_as_percent_of_their_mean_size": 12.5}, "r²SCAN+rVV10 against RPA+rSE": {"on_each_member's_sign": {"agree": 3, "disagree": 0}, "on_each_pair's_order": {"agree": 2, "disagree": 0, "too_close_to_tell": 1}, "mean_difference": -0.17, "mean_absolute_difference_as_percent_of_the_mean_size": 4.5, "mean_absolute_difference_in_changes_between_members_as_percent_of_their_mean_size": 6.3}, "rev-vdW-DF2 against RPA+rSE": {"on_each_member's_sign": {"agree": 3, "disagree": 0}, "on_each_pair's_order": {"agree": 2, "disagree": 0, "too_close_to_tell": 1}, "mean_difference": 0.247, "mean_absolute_difference_as_percent_of_the_mean_size": 6.5, "mean_absolute_difference_in_changes_between_members_as_percent_of_their_mean_size": 14.6}, "RPBE-D3 against RPA+rSE": {"on_each_member's_sign": {"agree": 3, "disagree": 0}, "on_each_pair's_order": {"agree": 2, "disagree": 0, "too_close_to_tell": 1}, "mean_difference": 0.393, "mean_absolute_difference_as_percent_of_the_mean_size": 10.4, "mean_absolute_difference_in_changes_between_members_as_percent_of_their_mean_size": 35.4}, "HSE06-D3 against RPA+rSE": {"on_each_member's_sign": {"agree": 3, "disagree": 0}, "on_each_pair's_order": {"agree": 2, "disagree": 0, "too_close_to_tell": 1}, "mean_difference": -0.397, "mean_absolute_difference_as_percent_of_the_mean_size": 10.5, "mean_absolute_difference_in_changes_between_members_as_percent_of_their_mean_size": 16.7}, "ωB97M-V against RPA+rSE": {"on_each_member's_sign": {"agree": 3, "disagree": 0}, "on_each_pair's_order": {"agree": 2, "disagree": 0, "too_close_to_tell": 1}, "mean_difference": -0.223, "mean_absolute_difference_as_percent_of_the_mean_size": 5.9, "mean_absolute_difference_in_changes_between_members_as_percent_of_their_mean_size": 10.4}}}]}